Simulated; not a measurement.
{"series": "Local modes of an interstitial atom in germanium", "what_changes": "the atom, with its charge", "about": "These values are gathered from the members' own records, and the series may have further members that aren't given here. A pair of members is compared in the methods that have both. The methods disagree on it if two put it in opposite orders, each by more than any stated margin, and it's otherwise too close to tell if one is within that margin. Signs are counted likewise. A percentage is null where the mean size is within the margin. Agreement between methods doesn't show that they're right.", "quantities": [{"quantity": "the harmonic wavenumber of the highest local vibrational mode of the defect's light atoms and their neighbours, in cm⁻¹", "methods_and_checks": [{"for": ["H_i(+1)", "H_i(-1)"], "about": "Plane-wave PAW DFT in VASP, by finite displacements, in cells of 64 to 224 sites. Each method relaxes the defect itself, on one fixed lattice. A mode counts as local only outside the host's phonon bands, so a defect with none may still vibrate faster than one whose mode lies in a gap between them. Another method's value is for the mode that is highest in r²SCAN, though it may not be that method's own highest. It's r²SCAN's value times their ratio, which may be from a smaller cell or fewer k-points. A small v is a vacancy. For modes of H, r²SCAN passed a check against 43 measured lines, mostly stretches, in Si, Ge, III–V and II–VI compounds and oxides. Taking the anharmonic fundamental where one is given, it was 3.3% off on average and 12% at worst, and its changes between defects in one host were 15% off, with the right sign in all 61 that were over 3%. Ten of those stretches have only a harmonic value, which was 5% too high on average. With the same anharmonic shifts, HSE06 was about 4% off (mostly too high), PBEsol 6% (mostly too low) and RPBE 3%."}, {"for": ["Li_i(+1)", "C_i(+1)", "C_i(0)", "O_i(0)", "F_i(+1)", "F_i(-1)"], "about": "Plane-wave PAW DFT in VASP, by finite displacements, in cells of 64 to 224 sites. Each method relaxes the defect itself, on one fixed lattice. A mode counts as local only outside the host's phonon bands, so a defect with none may still vibrate faster than one whose mode lies in a gap between them. Another method's value is for the mode that is highest in r²SCAN, though it may not be that method's own highest. It's r²SCAN's value times their ratio, which may be from a smaller cell or fewer k-points. A small v is a vacancy. For modes of heavier atoms, r²SCAN passed a check against 45 measured lines in semiconductors, with none in an oxide. It found no mode for one. Its harmonic values of the rest were 2.0% off on average and 9% at worst, and its changes between defects in one host were 8% off, with the right sign in 269 of the 270 that were over 3%. HSE06 was about 2% off, and PBEsol and RPBE 3 to 4% too low."}], "members": [{"member": "H_i(+1)", "note": "In r²SCAN it lies 556% above the host's phonon bands. The light atom with the largest share is H (100%), which is nearest to Ge at 1.65 Å and Ge at 1.65 Å.", "r²SCAN": 1948.0, "HSE06": 1948.0, "PBEsol": 1860.0, "RPBE": 1890.0}, {"member": "H_i(-1)", "note": "In r²SCAN it lies 381% above the host's phonon bands. The light atom with the largest share is H (99%), which is nearest to Ge at 1.67 Å.", "r²SCAN": 1428.0, "HSE06": 1366.0, "PBEsol": 1258.0, "RPBE": 1310.0}, {"member": "Li_i(+1)", "note": "In r²SCAN it lies 26% above the host's phonon bands. The light atom with the largest share is Li (80%), which is nearest to Ge at 2.53 Å and Ge at 2.53 Å.", "r²SCAN": 374.0, "HSE06": 363.0, "PBEsol": 353.0, "RPBE": 362.0}, {"member": "C_i(+1)", "note": "In r²SCAN it lies 154% above the host's phonon bands. The light atom with the largest share is C (90%), which is nearest to Ge at 1.85 Å and Ge at 1.94 Å.", "r²SCAN": 753.0, "HSE06": 771.0, "PBEsol": 732.0, "RPBE": 734.0}, {"member": "C_i(0)", "note": "In r²SCAN it lies 153% above the host's phonon bands. The light atom with the largest share is C (88%), which is nearest to Ge at 1.84 Å and Ge at 1.93 Å. Its spin is undecided.", "r²SCAN": 750.0, "HSE06": 767.0, "PBEsol": 720.0, "RPBE": 706.0}, {"member": "O_i(0)", "note": "In r²SCAN it lies 187% above the host's phonon bands. The light atom with the largest share is O (91%), which is nearest to Ge at 1.77 Å and Ge at 1.78 Å.", "r²SCAN": 852.0, "HSE06": 872.0, "PBEsol": 799.0, "RPBE": 779.0}, {"member": "F_i(+1)", "note": "In r²SCAN it lies 73% above the host's phonon bands. The light atom with the largest share is F (92%), which is nearest to Ge at 1.90 Å and Ge at 1.90 Å.", "r²SCAN": 512.0, "HSE06": 526.0, "PBEsol": 470.0, "RPBE": 461.0}, {"member": "F_i(-1)", "note": "In r²SCAN no such mode was found. It's sensitive to the cell's size."}], "agreement": {"margin": 10.0, "all methods": {"on_each_member's_sign": {"agree": 7, "disagree": 0}, "on_each_pair's_order": {"agree": 20, "disagree": 0, "too_close_to_tell": 1}}, "HSE06 against r²SCAN": {"on_each_member's_sign": {"agree": 7, "disagree": 0}, "on_each_pair's_order": {"agree": 20, "disagree": 0, "too_close_to_tell": 1}, "mean_difference": -0.571, "mean_absolute_difference_as_percent_of_the_mean_size": 2.1, "mean_absolute_difference_in_changes_between_members_as_percent_of_their_mean_size": 4.8}, "PBEsol against r²SCAN": {"on_each_member's_sign": {"agree": 7, "disagree": 0}, "on_each_pair's_order": {"agree": 20, "disagree": 0, "too_close_to_tell": 1}, "mean_difference": -60.7, "mean_absolute_difference_as_percent_of_the_mean_size": 6.4, "mean_absolute_difference_in_changes_between_members_as_percent_of_their_mean_size": 9.1}, "RPBE against r²SCAN": {"on_each_member's_sign": {"agree": 7, "disagree": 0}, "on_each_pair's_order": {"agree": 20, "disagree": 0, "too_close_to_tell": 1}, "mean_difference": -53.6, "mean_absolute_difference_as_percent_of_the_mean_size": 5.7, "mean_absolute_difference_in_changes_between_members_as_percent_of_their_mean_size": 6.6}}}]}